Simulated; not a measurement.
{"reaction": "ReF6 + AlH3 → ReHF5 + AlH2F", "what": "Exchange of ligands in the gas: F on Re changes places with H on the Al of AlH3.", "about": "One reaction of two uncharged molecules in the gas. The first is a precursor for atomic layer or chemical vapour deposition, a fragment of one or the product of its earlier exchanges, and the other a co-reactant, etchant, by-product or radical that it may meet. Such reactions run where doses overlap, and are only analogues of those on a surface. The reaction was listed by rule, so the same pair may react faster in another way, and its molecules may never have been made. Each is taken as a monomer, though some, such as BH3 and many of Al's, dimerise. Formulas show which atoms are joined, and no multiple bonds.", "method": {"program": "PySCF 2.15.1, in Gaussian basis sets with density fitting. Elements beyond Kr have scalar-relativistic core potentials, and lighter ones no relativity.", "search": "The learned potential OrbMol-v2 searched each molecule's shapes, conformers and spins. It sought the path from random guesses with the bonds half made, and by drawing the free molecules together, and followed each saddle down on both sides. Isomers of one complex are taken to interconvert freely.", "structures": "The lowest few forms of each molecule and the lowest path's saddles were relaxed in ωB97X-D3(BJ), in def2-TZVP with def2-SVP on C and H. So were that path's intermediates, and the reactants' complex and the deepest one where the potential binds them by over 34 kJ/mol, in one whole spin. That functional also gave the harmonic vibrations (by finite differences), the dipoles, the Mayer bond orders and the Hirshfeld charges, whose free atoms are spherical, spin-restricted Hartree–Fock ones.", "energies": "Single points on those structures in def2-TZVPD, with no counterpoise correction. ωB97M-V is the main method, and each molecule has the spin that is lowest in it. Open shells are unrestricted, and so is a singlet saddle, pair's complex or molecule with a partly filled d shell, where ωB97X-D3(BJ) finds that lower. Those states were tested for stability only in that functional, from which the others start. The d⁰ molecules of Cr, Ru and Os were tested too, unless a doubt says otherwise, but are taken as open shells only where all four functionals prefer that by 8 kJ/mol or more, since exact exchange favours it. Other singlet molecules are restricted and untested. r²SCAN has no exact exchange, and usually puts barriers too low. Spin–orbit coupling is left out, but for the levels of free O, OH and halogen atoms, which are from separate first-order PBE0 runs in our DFT code.", "CCSD(T)": "On restricted Hartree–Fock orbitals with a frozen core, in def2-TZVPP, plus MP2's change on going to def2-QZVPP. It isn't extrapolated to a complete basis. Transition metals' outer s and p shells, and the d shells of Ga to Br and In to I, are correlated in these valence bases with no counterpoise correction, which overbinds their saddles and complexes (by up to 26 kJ/mol, or 39%, in a few tests in MP2).", "thermal_terms": "Ideal gases at 1 bar, of rigid rotors with unscaled harmonic vibrations, each in one conformer. The entropy of modes under about 100 cm⁻¹ is damped by Grimme's formula. All the methods share these terms.", "rates": "Transition-state theory from the free reactants over each saddle, with Eckart's tunnelling. That is in series with their meeting, as hard spheres 5 Å across, and with the products' parting, by detailed balance with such a meeting (or for a single product, with its falling apart at kT/h). They're forward rates, in the limit of high pressure, with any complex in a steady state. An error of 10 kJ/mol changes one eightfold at 300 °C. The shared entropies' error can be tenfold too, and isn't in the spread."}, "known_errors": ["Against measurements on small molecules, ωB97M-V missed three of our five marks. Its reaction enthalpies are off by 7 kJ/mol on average (8%) in 27 cases with no transition metal, which passed, and by 20 (24%) in 14 with one, which missed. Its 16 rates of abstraction are off threefold on average, which passed. Its 12 other rates are off twentyfold, and their changes between like cases by 106%, which missed. The worst are its only two of transition metals: Ti(NMe2)4 with NH3 is ten million times too slow, for no known reason, and Fe(CO)4 with H2, which changes spin, 20,000 times too fast. Its 20 activation energies are off by 7 kJ/mol (42%), which missed. In that order CCSD(T), which lacks that Ti case, is off by 6%, 16%, elevenfold, eightfold and 21%. Four more cases have no calculated rate. Nearly all the rates are of silanes and germanes, and none is of Mo, W, Ru, Rh or Ir, nor of an exchange between centres, a silylation, an addition to an oxo or a transfer of O.", "In 47 random cases with a rate, most of them small, a separate search from other random starts gave one over ten times higher in 1 (2%), by 300,000 times, and over ten times lower in 2.", "DFT refines only the potential's lowest saddle for a stage, unless that fails. "], "molecules": {"ReF6": {"spin": "doublet", "reacting_bonds": ["Re–F 1.82 Å, order 1.07"], "charges_e": ["Re +0.92"], "dipole_D": 0.0, "symmetry_number": 24}, "AlH3": {"spin": "singlet", "reacting_bonds": ["Al–H 1.59 Å, order 0.95"], "charges_e": ["Al +0.49"], "dipole_D": 0.0, "symmetry_number": 6}, "ReHF5": {"spin": "doublet", "reacting_bonds": ["Re–H 1.64 Å, order 0.95"], "charges_e": ["Re +0.83"], "dipole_D": 1.38, "symmetry_number": 1}, "AlH2F": {"spin": "singlet", "reacting_bonds": ["Al–F 1.66 Å, order 1.08"], "charges_e": ["Al +0.61"], "dipole_D": 1.37, "symmetry_number": 2}}, "reaction_enthalpy_at_298_K_kJ_mol": {"ωB97M-V": -104.9, "PW6B95-D3(BJ)": -102.0, "PBE0-D3(BJ)": -97.9, "r²SCAN-D4": -85.8, "CCSD(T)": -117.4, "range": "31.6 kJ/mol, 31% of their mean size", "signs": "agree"}, "of_which_zero_point_kJ_mol": 9.0, "reaction_entropy_at_298_K_J_mol_K": 36.1, "ωB97M-V_reaction_free_energy_at_1_bar_kJ_mol": {"100 °C": -118.4, "200 °C": -122.0, "300 °C": -125.5, "400 °C": -128.9}, "paths": [{"whole_spin": "doublet", "tries": 192, "path": "The lowest found. A lower one may exist.", "stages": [{"saddle_between": "the reactants' complex and an intermediate with both the old and the new bonds, by descents in DFT", "imaginary_mode_cm-1": "265i", "enthalpy_over_the_free_reactants_at_298_K_kJ_mol": {"ωB97M-V": -4.7, "PW6B95-D3(BJ)": -12.6, "PBE0-D3(BJ)": -7.7, "r²SCAN-D4": -19.3, "CCSD(T)": -6.1, "range": "14.6 kJ/mol, 145% of their mean size", "signs": "agree"}, "of_which_zero_point_kJ_mol": 11.9, "entropy_at_298_K_J_mol_K": -147.6, "parting": ["Re–F 1.94 Å, order 0.67", "Al–H 1.62 Å, order 0.78"], "forming": ["Re–H 2.63 Å, order 0.17", "Al–F 1.99 Å, order 0.33"], "charge_on_the_first_reactants_atoms_e": 0.16, "spin_on_them": 0.97, "structure_Å": "Re 0.00 0.00 0.00; F 0.19 1.61 -0.84; F -0.74 0.79 1.48; F -1.73 0.00 -0.55; F 1.18 -0.68 -1.20; F -0.18 -1.69 0.94; F 1.53 0.27 0.97; Al -0.79 -3.16 -0.24; H -2.20 -3.52 0.39; H 0.45 -4.14 -0.21; H -0.80 -2.06 -1.42"}, {"saddle_between": "an intermediate with both the old and the new bonds and the products' complex, by descents in DFT", "imaginary_mode_cm-1": "131i", "enthalpy_over_the_free_reactants_at_298_K_kJ_mol": {"ωB97M-V": -112.0, "PW6B95-D3(BJ)": -115.2, "PBE0-D3(BJ)": -106.1, "r²SCAN-D4": -104.1, "CCSD(T)": -121.6, "range": "17.5 kJ/mol, 16% of their mean size", "signs": "agree"}, "of_which_zero_point_kJ_mol": 17.1, "entropy_at_298_K_J_mol_K": -143.0, "parting": ["Re–F 2.22 Å, order 0.30", "Al–H 2.04 Å, order 0.15"], "forming": ["Re–H 1.67 Å, order 0.79", "Al–F 1.73 Å, order 0.78"], "charge_on_the_first_reactants_atoms_e": -0.24, "spin_on_them": 1.01, "structure_Å": "Re 0.00 0.00 0.00; F -0.80 1.51 -0.68; F 0.24 1.45 1.67; F -1.58 -0.87 -0.51; F 0.52 -1.14 -1.33; F 1.09 -0.99 1.16; F 1.53 0.99 -0.35; Al -0.29 0.52 3.04; H -1.00 -0.27 1.30; H -1.81 0.72 3.36; H 0.85 -0.08 3.92"}], "lowest_complexes_found": [{"what": "the products' complex", "enthalpy_over_the_free_reactants_at_298_K_kJ_mol": {"ωB97M-V": -222.1, "PW6B95-D3(BJ)": -218.0, "PBE0-D3(BJ)": -205.6, "r²SCAN-D4": -199.8, "range": "22.3 kJ/mol, 11% of their mean size", "signs": "agree"}, "entropy_at_298_K_J_mol_K": -143.8, "parting": ["Re–F 2.10 Å, order 0.44", "Al–H 3.73 Å, order 0.00"], "forming": ["Re–H 1.61 Å, order 0.94", "Al–F 1.83 Å, order 0.57"], "other_bonds_between_the_two": ["F–Al 1.83 Å, order 0.57"], "charge_on_the_first_reactants_atoms_e": -0.17, "spin_on_them": 1.01}, {"what": "an intermediate with both the old and the new bonds", "enthalpy_over_the_free_reactants_at_298_K_kJ_mol": {"ωB97M-V": -116.8, "PW6B95-D3(BJ)": -122.4, "PBE0-D3(BJ)": -115.4, "r²SCAN-D4": -117.1, "range": "7.0 kJ/mol, 6% of their mean size", "signs": "agree"}, "entropy_at_298_K_J_mol_K": -138.0, "parting": ["Re–F 2.15 Å, order 0.37", "Al–H 1.82 Å, order 0.24"], "forming": ["Re–H 1.71 Å, order 0.69", "Al–F 1.76 Å, order 0.70"], "other_bonds_between_the_two": ["Re–Al 3.03 Å, order 0.17"], "charge_on_the_first_reactants_atoms_e": -0.19, "spin_on_them": 1.0}, {"what": "the reactants' complex", "enthalpy_over_the_free_reactants_at_298_K_kJ_mol": {"ωB97M-V": -22.9, "PW6B95-D3(BJ)": -26.9, "PBE0-D3(BJ)": -24.0, "r²SCAN-D4": -33.8, "range": "10.9 kJ/mol, 41% of their mean size", "signs": "agree"}, "entropy_at_298_K_J_mol_K": -111.1, "parting": ["Re–F 1.90 Å, order 0.77", "Al–H 1.59 Å, order 0.94"], "forming": ["Re–H 3.64 Å, order 0.00", "Al–F 2.10 Å, order 0.22"], "charge_on_the_first_reactants_atoms_e": 0.23, "spin_on_them": 1.0}]}], "rates": {"°C": [100, 200, 300, 400], "log10_rate_constant_cm3_per_molecule_and_s": {"ωB97M-V": [-13.5, -13.5, -13.4, -13.4], "PW6B95-D3(BJ)": [-12.4, -12.6, -12.7, -12.7], "PBE0-D3(BJ)": [-13.1, -13.1, -13.1, -13.1], "r²SCAN-D4": [-11.5, -11.9, -12.1, -12.2], "CCSD(T)": [-13.3, -13.3, -13.3, -13.3], "range": [2.0, 1.6, 1.3, 1.2]}, "ωB97M-V_log10_chance_per_collision": [-4.1, -4.1, -4.1, -4.1], "ωB97M-V_limited_at_300_°C_by": "a saddle", "ωB97M-V_tunnelling_factor_at_the_highest_saddle": [1.0, 0.99, 0.99, 0.99]}, "doubts": ["An open 5d shell has strong spin–orbit coupling, which is left out, and can move these energies by tens of kJ/mol.", "Some of these results are doubtful; see the notes after them."], "notes_on_the_results": {"doubts": ["Its highest saddle lies below the free reactants in electronic energy, where transition-state theory overstates the rate. No barrier was sought on the way into the complex before it."]}, "run_times": ["search over shapes, conformers and spins, with the learned potential OrbMol-v2, 4 runs (4 to 7 atoms): 10 to 22 s each on 4 vCPUs (AMD EPYC, Intel Xeon).", "ωB97X-D3(BJ) relaxations and vibrations, and single points in four functionals, in PySCF, 2 runs (7 atoms): 1,032 to 1,198 s each on 16 vCPUs (AMD EPYC).", "ωB97X-D3(BJ) relaxations and vibrations, and single points in four functionals, in PySCF, 2 runs (4 atoms): 15 to 22 s each on 4 vCPUs (AMD EPYC).", "search for a reaction's path, with the learned potential OrbMol-v2, 2 runs (11 atoms): 342 to 450 s each on 16 vCPUs (AMD EPYC).", "ωB97X-D3(BJ) saddle search and vibrations, and single points in four functionals, in PySCF, 2 runs (11 atoms): 3,566 to 3,568 s each on 8 vCPUs (Intel Xeon).", "ωB97X-D3(BJ) relaxation of a complex, its vibrations, and single points in four functionals, in PySCF, 3 runs (11 atoms): 1,833 to 2,380 s each on 8 vCPUs (AMD EPYC, Intel Xeon).", "CCSD(T) in a triple-zeta basis, and MP2 in that and a quadruple-zeta one, in PySCF, 2 runs (11 atoms): 7,946 to 11,208 s each on 32 vCPUs (AMD EPYC).", "CCSD(T) in a triple-zeta basis, and MP2 in that and a quadruple-zeta one, in PySCF, 2 runs (7 atoms): 3,653 to 3,675 s each on 16 vCPUs (AMD EPYC).", "CCSD(T) in a triple-zeta basis, and MP2 in that and a quadruple-zeta one, in PySCF, 2 runs (4 atoms): 7 to 49 s each on 4 vCPUs (AMD EPYC)."]}